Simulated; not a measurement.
{"property": "how strain changes a point defect's energies", "host": "θ-Al2O3", "formula": "Al2O3", "defect": "F on a site of O paired with F on a site of O", "symbol": "F_O–F_O", "method": "Plane-wave PAW DFT, in a supercell of 190 sites with one k-point away from Γ, Gaussian smearing of 0.01 eV and no symmetry, at 0 K and without vibrations, dispersion or spin–orbit coupling. Each charge starts from its own lowest site, structure and spin, which a search of many sites, rebonded shapes and random moves had found in r²SCAN and HSE06, without strain and with an older build. HSE06 relaxed the atoms to 0.005 eV/Å without strain, and to 0.01 at each strain of the series. DD-r²SCAN and r²SCAN each moved the atoms again, without strain. Each method has its own lattice and elastic constants, and its cutoff's middle is 510 eV in HSE06, 570 eV in DD-r²SCAN and 570 eV in r²SCAN. DD-r²SCAN is a dielectric-dependent global hybrid on r²SCAN, whose 33.2% of exact exchange is the inverse of r²SCAN's optical permittivity. Each relaxed cell was searched for lower electronic states, with an open shell's net spin held. A strained one starts from the unstrained structure and magnetic order, so another form may come lower under strain. Dipoles come from the stress less the perfect supercell's, averaged over the defect's own symmetry. Charged formation energies have Kumagai and Oba's correction, with r²SCAN's static permittivity and its slope in the strain. Their dipoles take the band edge's own slope, in place of the program's estimated offset.", "known_error": "Against measurements, and as a share of their mean size, HSE06 missed the volumes of 12 dopants in Si, Ge, GaAs and diamond by 20% on average, the pressure shifts of 16 levels in Si, Ge, GaAs and InP by 19%, and the traceless dipoles of 6 defects in Si and diamond by 26%, with every clear sign right. Most of those levels' shifts are largely the band's own. No other host was checked, and so no oxide or nitride.", "definitions": "Strain and stress are positive in tension. The conventional cell's a lies along x and its b in the plane of x and y, and tensors are listed as xx, yy, zz, yz, xz and xy. The elastic dipole is minus the formation energy's slope in the strain, with the atoms' chemical potentials fixed. The relaxation volume is that energy's slope in the pressure, where 1 Å³ is 6.24 meV/GPa. It's the crystal's change of volume at a fixed number of sites. An atom's listed neighbours are only its nearest, and may leave out bonds that are over about a tenth longer. A charged defect's values depend on where its electrons go, and have the Fermi level tied to the valence band's top unless they name the conduction band. Where a strain splits either edge, dipoles and slopes take its mean, while the series takes the highest valence state and the lowest conduction one. Under biaxial strain the crystal is a film on the named plane with a free face, and under uniaxial stress a bar along the named direction with free sides, both by linear elasticity. The values hold only for the printed form and its copies under the host's symmetry. Any form on an unlike site or along an unlike bond wasn't strained, though it can lie close in energy and have slopes of the other sign.", "notes": ["At the charge +2: In the search this pair lay above its separated parts at every Fermi level, so it isn't bound, and would last only while they can't move.", "By the search it can also take the charge -2, at which it wasn't strained.", "All the methods share a supercell and k-point that needn't have the host's symmetry. Where an unpaired electron has nearly equal orbitals to choose from, that can pick one or turn the dipole."], "host_crystal": {"space_group": "C2/m", "a_b_c_Å": {"HSE06": [11.802, 2.908, 5.615], "DD-r²SCAN": [11.706, 2.886, 5.578], "r²SCAN": [11.809, 2.91, 5.621]}, "β_in_HSE06_degrees": 104.1, "volume_per_atom_Å3": {"HSE06": 9.35, "DD-r²SCAN": 9.14, "r²SCAN": 9.37}, "bulk_modulus_GPa": {"HSE06": 203, "DD-r²SCAN": 219, "r²SCAN": 203}, "elastic_constants_in_HSE06_GPa": {"C11": 295, "C12": 123, "C13": 148, "C15": -30, "C22": 427, "C23": 72, "C25": 16, "C33": 443, "C35": 16, "C44": 81, "C46": 23, "C55": 112, "C66": 132}, "band_gap_eV": {"HSE06": 6.6, "DD-r²SCAN": 8.9, "r²SCAN": 5.57}, "gap_under_pressure_meV_per_GPa": {"HSE06": 45.4, "DD-r²SCAN": 45.2, "r²SCAN": 44.9}, "dipole_to_add_per_unit_charge_for_the_conduction_band_in_HSE06_eV": [8.7, 9.1, 10.5, 0.0, -1.7, 0.0]}, "states": [{"charge": 2, "net_spin_μB": 0, "structure_in_HSE06": {"point_group_within_0.1_Å": "-1", "in_words": "One F has 1 Al at 1.81 Å and 2 Al at 2.12 to 2.13 Å, and lies on a site of O, which in the perfect crystal has 3 neighbours at a mean 1.83 Å. A second has the same distances.", "nearest_atoms_Å": ["F -1.17 -0.71 0.47", "F 1.18 0.71 -0.47", "Al -1.65 -0.73 -1.27", "Al 1.66 0.73 1.27", "Al 1.57 -0.84 -1.85", "Al -1.57 0.84 1.85", "Al 1.56 2.29 -1.85", "Al -1.55 -2.29 1.85"]}, "Bader_charges_and_volumes_in_HSE06": "F -0.94 e and 12.3 Å³; F -0.94 e and 12.3 Å³; the perfect host's Al +2.58 e and 3.3 Å³; the perfect host's O -1.72 e and 13.4 Å³", "elastic_dipole_eV": {"HSE06": [1.6, 8.1, 5.8, -0.1, 1.5, 0.2], "DD-r²SCAN": [1.6, 8.0, 5.2, -0.2, 1.6, 0.2], "r²SCAN": [1.1, 7.5, 5.5, -0.2, 1.3, 0.2]}, "relaxation_volume_Å3": {"HSE06": 3.7, "DD-r²SCAN": 3.3, "r²SCAN": 3.4}, "relaxation_volume_with_the_Fermi_level_at_the_conduction_band_Å3": {"HSE06": 18.3, "DD-r²SCAN": 17.8, "r²SCAN": 17.8}, "slopes_of_the_formation_energy": {"meV_per_%_of_biaxial_strain": {"(0 0 1)": {"HSE06": -70, "DD-r²SCAN": -72, "r²SCAN": -62}}, "meV_per_%_of_strain_under_uniaxial_stress": {"[1 0 0]": {"HSE06": 16, "DD-r²SCAN": 14, "r²SCAN": 20}}}}, {"charge": 0, "net_spin_μB": 0, "structure_in_HSE06": {"point_group_within_0.1_Å": "1", "in_words": "One F has 2 Al at 1.81 to 1.88 Å and 1 F at 2.17 Å, and lies 0.32 Å from a site of O, which in the perfect crystal has 3 neighbours at a mean 1.83 Å. One F lies between the sites, with 2 Al at 1.79 to 1.90 Å. A site of O, which in the perfect crystal has 3 neighbours at a mean 1.83 Å, is empty, with 1 Al at 1.52 Å and 2 Al at 1.87 to 1.91 Å from its middle.", "nearest_atoms_Å": ["F -1.16 -1.11 0.79", "F -0.26 0.49 -0.38", "Al 1.85 0.63 1.05", "Al -1.35 -0.76 -1.04", "Al -1.37 -2.42 2.02", "Al 1.78 2.07 -1.54", "Al -1.33 1.98 -0.88", "Al 1.79 -0.85 -1.58"]}, "Bader_charges_and_volumes_in_HSE06": "F -0.93 e and 11.0 Å³; F -0.96 e and 10.0 Å³", "elastic_dipole_eV": {"HSE06": [7.6, 8.1, 7.9, 1.7, -3.3, 1.0], "DD-r²SCAN": [8.1, 8.3, 7.7, 1.8, -3.5, 1.1], "r²SCAN": [7.8, 8.0, 7.7, 1.7, -3.4, 1.0]}, "relaxation_volume_Å3": {"HSE06": 6.1, "DD-r²SCAN": 5.8, "r²SCAN": 6.1}, "slopes_of_the_formation_energy": {"meV_per_%_of_biaxial_strain": {"(0 0 1)": {"HSE06": -111, "DD-r²SCAN": -119, "r²SCAN": -113}}, "meV_per_%_of_strain_under_uniaxial_stress": {"[1 0 0]": {"HSE06": -21, "DD-r²SCAN": -25, "r²SCAN": -23}}}}, {"charge": -1, "net_spin_μB": 1, "structure_in_HSE06": {"point_group_within_0.04_Å": "1", "in_words": "One F lies between the sites, with 2 Al at 1.81 to 1.82 Å and 1 F at 2.14 Å. One F has 3 Al at 1.96 to 2.02 Å and 1 F at 2.14 Å, and lies 0.54 Å from a site of O, which in the perfect crystal has 3 neighbours at a mean 1.83 Å. A site of O, which in the perfect crystal has 3 neighbours at a mean 1.79 Å, is empty, with 1 Al at 1.37 Å, 1 Al at 1.68 Å and 1 Al at 1.88 Å from its middle. The host's other largest moves are Al by 0.42 Å. The largest moments, in μB, are 0.26 on Al, 0.19 on Al and 0.16 on Al.", "nearest_atoms_Å": ["F -1.69 0.47 -0.72", "F 0.44 0.51 -0.64", "Al 0.50 0.17 1.29", "Al 0.21 -2.26 1.04", "Al -2.83 -0.89 -1.10", "Al -2.83 1.84 -1.11", "Al 3.09 -0.95 1.71", "Al 0.30 2.02 -1.88", "Al 0.28 -1.08 -1.89"]}, "Bader_charges_and_volumes_in_HSE06": "F -0.93 e and 9.7 Å³; F -0.96 e and 10.6 Å³", "elastic_dipole_eV": {"HSE06": [12.4, 4.0, 19.5, 1.4, -6.8, 2.7], "DD-r²SCAN": [12.5, 3.8, 20.3, 1.6, -7.3, 2.8], "r²SCAN": [12.4, 4.0, 19.6, 1.4, -6.8, 2.6]}, "relaxation_volume_Å3": {"HSE06": 9.0, "DD-r²SCAN": 8.5, "r²SCAN": 9.1}, "relaxation_volume_with_the_Fermi_level_at_the_conduction_band_Å3": {"HSE06": 1.8, "DD-r²SCAN": 1.2, "r²SCAN": 1.9}, "slopes_of_the_formation_energy": {"meV_per_%_of_biaxial_strain": {"(0 0 1)": {"HSE06": -52, "DD-r²SCAN": -45, "r²SCAN": -52}}, "meV_per_%_of_strain_under_uniaxial_stress": {"[1 0 0]": {"HSE06": -31, "DD-r²SCAN": -28, "r²SCAN": -30}}}}], "levels": [{"transition": "(+2/0)", "above_the_valence_band_eV": {"HSE06": 5.32, "DD-r²SCAN": 6.64, "r²SCAN": 4.51}, "growth_of_its_distance_from_the_valence_band_meV_per_GPa": {"HSE06": 7, "DD-r²SCAN": 8, "r²SCAN": 8}, "growth_of_its_distance_from_the_conduction_band_meV_per_GPa": {"HSE06": 38, "DD-r²SCAN": 37, "r²SCAN": 36}}, {"transition": "(0/-1)", "above_the_valence_band_eV": {"HSE06": 6.18, "DD-r²SCAN": 7.43, "r²SCAN": 5.28}, "growth_of_its_distance_from_the_valence_band_meV_per_GPa": {"HSE06": 18, "DD-r²SCAN": 17, "r²SCAN": 19}, "growth_of_its_distance_from_the_conduction_band_meV_per_GPa": {"HSE06": 27, "DD-r²SCAN": 29, "r²SCAN": 26}}], "agreement_of_the_methods": "Each of the defect's volumes and slopes has 3 methods. Of the 15 that aren't close to zero, they agree on every sign, and their range is a median 11% of the largest size. They agree on the order of the charges' volumes.", "series_in_HSE06": {"hydrostatic_pressure": {"volume_change_%": [-1.5, 0.0, 1.5], "pressure_GPa": [3.14, 0.0, -2.96], "band_gap_eV": [6.74, 6.601, 6.464], "charge_+2": {"change_in_formation_energy_meV": [72, 0, -76], "the_same_at_the_conduction_band_meV": [351, 0, -349], "mean_distance_from_F_to_its_1_nearest_Al_Å": [1.803, 1.806, 1.81]}, "charge_0": {"change_in_formation_energy_meV": [115, 0, -117], "mean_distance_from_F_to_its_2_nearest_Al_Å": [1.843, 1.845, 1.848]}, "charge_-1": {"change_in_formation_energy_meV": [172, 0, -172], "mean_distance_from_F_to_its_2_nearest_Al_Å": [1.814, 1.814, 1.815], "mean_distance_from_F_to_its_3_nearest_Al_Å": [1.971, 1.981, 1.991]}, "(+2/0)_above_the_valence_band_eV": [5.338, 5.317, 5.297], "(0/-1)_above_the_valence_band_eV": [6.233, 6.176, 6.121]}, "biaxial_strain_on_(0 0 1)": {"strain_%": [-2.0, -1.0, 0.0, 1.0, 2.0], "stress_GPa": [-8.42, -4.26, 0.0, 4.25, 8.42], "volume_change_per_unit_strain": 1.5, "band_gap_eV": [6.832, 6.719, 6.601, 6.475, 6.341], "rise_of_the_valence_top_beyond_its_mean_slope_meV": [-4, 0, 0, 0, -1], "charge_+2": {"change_in_formation_energy_meV": [134, 71, 0, -76, -152], "the_same_at_the_conduction_band_meV": [597, 308, 0, -327, -672], "mean_distance_from_F_to_its_1_nearest_Al_Å": [1.811, 1.809, 1.806, 1.804, 1.801]}, "charge_0": {"change_in_formation_energy_meV": [219, 109, 0, -115, -243], "mean_distance_from_F_to_its_2_nearest_Al_Å": [1.849, 1.848, 1.845, 1.843, 1.84]}, "charge_-1": {"change_in_formation_energy_meV": [104, 50, 0, -57, -129], "mean_distance_from_F_to_its_2_nearest_Al_Å": [1.802, 1.808, 1.814, 1.82, 1.827], "mean_distance_from_F_to_its_3_nearest_Al_Å": [1.972, 1.976, 1.981, 1.986, 1.994]}, "(+2/0)_above_the_valence_band_eV": [5.36, 5.336, 5.317, 5.297, 5.272], "(0/-1)_above_the_valence_band_eV": [6.061, 6.117, 6.176, 6.234, 6.29]}, "uniaxial_stress_along_[1 0 0]": {"strain_%": [-1.0, 0.0, 1.0], "stress_GPa": [-2.06, 0.0, 2.1], "volume_change_per_unit_strain": 0.44, "band_gap_eV": [6.627, 6.601, 6.574], "charge_+2": {"change_in_formation_energy_meV": [-18, 0, 15], "the_same_at_the_conduction_band_meV": [34, 0, -38], "mean_distance_from_F_to_its_1_nearest_Al_Å": [1.804, 1.806, 1.809]}, "charge_0": {"change_in_formation_energy_meV": [23, 0, -18], "mean_distance_from_F_to_its_2_nearest_Al_Å": [1.847, 1.845, 1.844]}, "charge_-1": {"change_in_formation_energy_meV": [32, 0, -30], "mean_distance_from_F_to_its_2_nearest_Al_Å": [1.816, 1.814, 1.813], "mean_distance_from_F_to_its_3_nearest_Al_Å": [1.985, 1.981, 1.977]}, "(+2/0)_above_the_valence_band_eV": [5.338, 5.317, 5.301], "(0/-1)_above_the_valence_band_eV": [6.184, 6.176, 6.164]}}, "run_times": ["HSE06 relaxation and search for lower states of the perfect supercell, in the DFT code (190 atoms): 25 s on one H200.", "HSE06 relaxation and search for lower states, in the DFT code, 3 runs (190 atoms): 23 to 29 s each on one H200.", "HSE06 relaxations and searches for lower states under strain of the perfect supercell, in the DFT code, 3 runs (190 atoms): 43 to 73 s each on one H200.", "HSE06 relaxations and searches for lower states under strain, in the DFT code, 3 runs (190 atoms): 7,143 to 19,632 s each on 8 vCPUs (AMD EPYC, Intel Xeon).", "DD-r²SCAN relaxation and search for lower states of the perfect supercell, in the DFT code (190 atoms): 34 s on one H200.", "DD-r²SCAN relaxation and search for lower states, in the DFT code, 3 runs (190 atoms): 35 to 44 s each on one H100.", "r²SCAN relaxation and search for lower states of the perfect supercell, in the DFT code (190 atoms): 121 s on 8 vCPUs (AMD EPYC).", "r²SCAN relaxation and search for lower states, in the DFT code, 3 runs (190 atoms): 94 to 305 s each on 8 vCPUs (AMD EPYC)."]}